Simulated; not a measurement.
{"reaction": "MoOCl3 + N2H4 → MoO(NH2NH)Cl2 + HCl", "what": "Protolysis in the gas: the NH2NH of N2H4 takes the place of Cl on Mo, and that leaves with its H.", "about": "One reaction of two uncharged molecules in the gas. The first is a precursor for atomic layer or chemical vapour deposition, a fragment of one or the product of its earlier exchanges, and the other a co-reactant, etchant, by-product or radical that it may meet. Such reactions run where doses overlap, and are only analogues of those on a surface. The reaction was listed by rule, so the same pair may react faster in another way, and its molecules may never have been made. Each is taken as a monomer, though some, such as BH3 and many of Al's, dimerise. Formulas show which atoms are joined, and no multiple bonds.", "method": {"program": "PySCF 2.15.1, in Gaussian basis sets with density fitting. Elements beyond Kr have scalar-relativistic core potentials, and lighter ones no relativity.", "search": "The learned potential OrbMol-v2 searched each molecule's shapes, conformers and spins. It sought the path from random guesses with the bonds half made, and by drawing the free molecules together, and followed each saddle down on both sides. Isomers of one complex are taken to interconvert freely.", "structures": "The lowest few forms of each molecule and the lowest path's saddles were relaxed in ωB97X-D3(BJ), in def2-TZVP with def2-SVP on C and H. So were that path's intermediates, and the reactants' complex and the deepest one where the potential binds them by over 34 kJ/mol, in one whole spin. That functional also gave the harmonic vibrations (by finite differences), the dipoles, the Mayer bond orders and the Hirshfeld charges, whose free atoms are spherical, spin-restricted Hartree–Fock ones.", "energies": "Single points on those structures in def2-TZVPD, with no counterpoise correction. ωB97M-V is the main method, and each molecule has the spin that is lowest in it. Open shells are unrestricted, and so is a singlet saddle, pair's complex or molecule with a partly filled d shell, where ωB97X-D3(BJ) finds that lower. Those states were tested for stability only in that functional, from which the others start. The d⁰ molecules of Cr, Ru and Os were tested too, unless a doubt says otherwise, but are taken as open shells only where all four functionals prefer that by 8 kJ/mol or more, since exact exchange favours it. Other singlet molecules are restricted and untested. r²SCAN has no exact exchange, and usually puts barriers too low. Spin–orbit coupling is left out, but for the levels of free O, OH and halogen atoms, which are from separate first-order PBE0 runs in our DFT code.", "CCSD(T)": "On restricted Hartree–Fock orbitals with a frozen core, in def2-TZVPP, plus MP2's change on going to def2-QZVPP. It isn't extrapolated to a complete basis. Transition metals' outer s and p shells, and the d shells of Ga to Br and In to I, are correlated in these valence bases with no counterpoise correction, which overbinds their saddles and complexes (by up to 26 kJ/mol, or 39%, in a few tests in MP2).", "thermal_terms": "Ideal gases at 1 bar, of rigid rotors with unscaled harmonic vibrations, each in one conformer. The entropy of modes under about 100 cm⁻¹ is damped by Grimme's formula. All the methods share these terms.", "rates": "Transition-state theory from the free reactants over each saddle, with Eckart's tunnelling. That is in series with their meeting, as hard spheres 5 Å across, and with the products' parting, by detailed balance with such a meeting (or for a single product, with its falling apart at kT/h). They're forward rates, in the limit of high pressure, with any complex in a steady state. An error of 10 kJ/mol changes one eightfold at 300 °C. The shared entropies' error can be tenfold too, and isn't in the spread."}, "known_errors": ["Against measurements on small molecules, ωB97M-V missed three of our five marks. Its reaction enthalpies are off by 7 kJ/mol on average (8%) in 27 cases with no transition metal, which passed, and by 20 (24%) in 14 with one, which missed. Its 16 rates of abstraction are off threefold on average, which passed. Its 12 other rates are off twentyfold, and their changes between like cases by 106%, which missed. The worst are its only two of transition metals: Ti(NMe2)4 with NH3 is ten million times too slow, for no known reason, and Fe(CO)4 with H2, which changes spin, 20,000 times too fast. Its 20 activation energies are off by 7 kJ/mol (42%), which missed. In that order CCSD(T), which lacks that Ti case, is off by 6%, 16%, elevenfold, eightfold and 21%. Four more cases have no calculated rate. Nearly all the rates are of silanes and germanes, and none is of Mo, W, Ru, Rh or Ir, nor of an exchange between centres, a silylation, an addition to an oxo or a transfer of O.", "In 47 random cases with a rate, most of them small, a separate search from other random starts gave one over ten times higher in 1 (2%), by 300,000 times, and over ten times lower in 2.", "DFT refines only the potential's lowest saddle for a stage, unless that fails. "], "molecules": {"MoOCl3": {"spin": "doublet", "reacting_bonds": ["Mo–Cl 2.24 Å, order 1.09"], "charges_e": ["Mo +0.76"], "dipole_D": 0.93, "symmetry_number": 1}, "N2H4": {"spin": "singlet", "reacting_bonds": ["H–N 1.02 Å, order 0.99"], "dipole_D": 2.04, "symmetry_number": 2}, "MoO(NH2NH)Cl2": {"spin": "doublet", "reacting_bonds": ["Mo–N 1.99 Å, order 0.91; summed over that group's 2 donor atoms, 1.47"], "charges_e": ["Mo +0.72"], "dipole_D": 6.38, "symmetry_number": 1}, "HCl": {"spin": "singlet", "reacting_bonds": ["H–Cl 1.28 Å, order 0.99"], "dipole_D": 1.26, "symmetry_number": 1}}, "reaction_enthalpy_at_298_K_kJ_mol": {"ωB97M-V": -33.9, "PW6B95-D3(BJ)": -26.0, "PBE0-D3(BJ)": -28.9, "r²SCAN-D4": -26.7, "CCSD(T)": -34.3, "range": "8.3 kJ/mol, 28% of their mean size", "signs": "agree"}, "of_which_zero_point_kJ_mol": -8.9, "reaction_entropy_at_298_K_J_mol_K": -35.3, "ωB97M-V_reaction_free_energy_at_1_bar_kJ_mol": {"100 °C": -21.0, "200 °C": -18.3, "300 °C": -15.7, "400 °C": -13.4}, "paths": [{"whole_spin": "doublet", "tries": 248, "path": "The lowest found. A lower one may exist.", "stages": [{"saddle_between": "the reactants' complex and the products' complex, by descents in DFT", "imaginary_mode_cm-1": "227i", "enthalpy_over_the_free_reactants_at_298_K_kJ_mol": {"ωB97M-V": -29.7, "PW6B95-D3(BJ)": -23.8, "PBE0-D3(BJ)": -39.8, "r²SCAN-D4": -40.0, "CCSD(T)": -29.0, "range": "16.2 kJ/mol, 50% of their mean size", "signs": "agree"}, "of_which_zero_point_kJ_mol": -2.6, "entropy_at_298_K_J_mol_K": -187.3, "parting": ["Mo–Cl 3.87 Å, order 0.04", "H–N 1.16 Å, order 0.59"], "forming": ["Mo–N 2.09 Å, order 0.65; summed over that group's 2 donor atoms, 1.21", "H–Cl 1.70 Å, order 0.44"], "other_bonds_between_the_two": ["Cl–H 2.14 Å, order 0.18"], "charge_on_the_first_reactants_atoms_e": -0.36, "spin_on_them": 0.97, "structure_Å": "Mo 0.00 0.00 0.00; Cl -1.15 0.05 -1.95; Cl 2.09 -0.41 -0.79; Cl 0.73 3.73 -0.69; O -0.53 -1.28 0.87; N -0.70 1.84 0.70; H -1.44 1.96 1.39; H -0.46 2.74 0.01; N 0.59 1.60 1.26; H 1.21 2.34 0.86; H 0.62 1.52 2.28"}], "lowest_complexes_found": [{"what": "the reactants' complex", "enthalpy_over_the_free_reactants_at_298_K_kJ_mol": {"ωB97M-V": -139.6, "PW6B95-D3(BJ)": -131.0, "PBE0-D3(BJ)": -137.5, "r²SCAN-D4": -136.1, "range": "8.6 kJ/mol, 6% of their mean size", "signs": "agree"}, "entropy_at_298_K_J_mol_K": -183.2, "parting": ["Mo–Cl 2.32 Å, order 0.93", "H–N 1.02 Å, order 0.98"], "forming": ["Mo–N 2.22 Å, order 0.52; summed over that group's 2 donor atoms, 0.56", "H–Cl 2.65 Å, order 0.04"], "charge_on_the_first_reactants_atoms_e": -0.27, "spin_on_them": 0.99}, {"what": "an intermediate that of the reacting bonds has only the old H–N and the new Mo–N, off the path that was found", "enthalpy_over_the_free_reactants_at_298_K_kJ_mol": {"ωB97M-V": -35.5, "PW6B95-D3(BJ)": -29.2, "PBE0-D3(BJ)": -45.6, "r²SCAN-D4": -44.6, "range": "16.4 kJ/mol, 42% of their mean size", "signs": "agree"}, "entropy_at_298_K_J_mol_K": -181.9, "parting": ["Mo–Cl 3.97 Å, order 0.03", "H–N 1.09 Å, order 0.75"], "forming": ["Mo–N 2.10 Å, order 0.63; summed over that group's 2 donor atoms, 1.25", "H–Cl 1.89 Å, order 0.31"], "other_bonds_between_the_two": ["Cl–H 1.91 Å, order 0.30"], "charge_on_the_first_reactants_atoms_e": -0.38, "spin_on_them": 0.97}]}], "rates": {"°C": [100, 200, 300, 400], "log10_rate_constant_cm3_per_molecule_and_s": {"ωB97M-V": [-12.1, -12.8, -13.2, -13.5], "PW6B95-D3(BJ)": [-12.9, -13.4, -13.8, -14.0], "PBE0-D3(BJ)": [-10.7, -11.7, -12.3, -12.7], "r²SCAN-D4": [-10.7, -11.7, -12.3, -12.7], "CCSD(T)": [-12.2, -12.9, -13.3, -13.6], "range": [2.2, 1.7, 1.5, 1.3]}, "ωB97M-V_log10_chance_per_collision": [-2.7, -3.5, -3.9, -4.3], "ωB97M-V_limited_at_300_°C_by": "a saddle", "ωB97M-V_tunnelling_factor_at_the_highest_saddle": [1.0, 1.0, 1.0, 1.0]}, "doubts": ["Some of these results are doubtful; see the notes after them."], "notes_on_the_results": {"doubts": ["Its highest saddle lies below the free reactants in electronic energy, where transition-state theory overstates the rate. No barrier was sought on the way into the complex before it."]}, "run_times": ["search over shapes, conformers and spins, with the learned potential OrbMol-v2, 4 runs (2 to 9 atoms): 10 to 25 s each on 4 vCPUs (AMD EPYC, Intel Xeon).", "ωB97X-D3(BJ) relaxations and vibrations, and single points in four functionals, in PySCF (5 atoms): 859 s on 16 vCPUs (AMD EPYC).", "ωB97X-D3(BJ) relaxations and vibrations, and single points in four functionals, in PySCF, 2 runs (2 to 6 atoms): 8 to 35 s each on 4 vCPUs (AMD EPYC).", "ωB97X-D3(BJ) relaxations and vibrations, and single points in four functionals, in PySCF (9 atoms): 670 s on 8 vCPUs (Intel Xeon).", "search for a reaction's path, with the learned potential OrbMol-v2, 2 runs (11 atoms): 302 to 439 s each on 16 vCPUs (AMD EPYC, Intel Xeon).", "ωB97X-D3(BJ) saddle search and vibrations, and single points in four functionals, in PySCF, 2 runs (11 atoms): 3,476 to 3,907 s each on 8 vCPUs (AMD EPYC).", "ωB97X-D3(BJ) relaxation of a complex, its vibrations, and single points in four functionals, in PySCF, 2 runs (11 atoms): 1,639 to 1,883 s each on 8 vCPUs (AMD EPYC).", "CCSD(T) in a triple-zeta basis, and MP2 in that and a quadruple-zeta one, in PySCF, 2 runs (11 atoms): 6,287 to 9,843 s each on 32 vCPUs (AMD EPYC).", "CCSD(T) in a triple-zeta basis, and MP2 in that and a quadruple-zeta one, in PySCF, 2 runs (5 to 9 atoms): 1,049 to 6,300 s each on 16 vCPUs (AMD EPYC).", "CCSD(T) in a triple-zeta basis, and MP2 in that and a quadruple-zeta one, in PySCF, 2 runs (2 to 6 atoms): 4 to 22 s each on 4 vCPUs (AMD EPYC)."]}